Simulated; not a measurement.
{"formula": "Ra3HfSn2O9", "space_group": "P-3m1", "property": "band gap", "method": {"name": "HSE06, without phonons or spin–orbit coupling, but for the values that name the coupling", "program": "dft", "known_error": "In our tests on 31 oxides and halides of Zn, Cd, Ga, In, Ge, Sn or Sb, HSE06's gap was nearly always narrower than the measured one, by 0.55 eV on average."}, "notes": ["The change that spin–orbit coupling makes to the gap is from HSE06 made self-consistent with it.", "The remaining notes are on the crystal's structure and ground state.", "Nearly all the compounds of Ra from which the hull is built are copies of like elements' compounds, so a missing competing phase is likelier than usual."], "structure": {"cell": {"a": 5.928, "c": 7.261}, "sites": [["Ra", "1a", 0, 0, 0], ["Ra", "2d", "1/3", "2/3", 0.3304], ["Hf", "1b", 0, 0, 0.5], ["Sn", "2d", "1/3", "2/3", 0.8325], ["O", "3e", 0.5, 0, 0], ["O", "6i", 0.1669, 0.8331, 0.6669]], "relaxed_in": "r²SCAN", "starting_structure": "a guess, made by putting other elements into another crystal's structure, with its cell estimated from like compounds, by learned potentials and a fit to DFT's volumes"}, "values": {"band_gap_eV": 3.9, "gap_type": "indirect", "valence_top_at": "A", "conduction_bottom_at": "Γ", "least_direct_gap_eV": 4.04, "least_direct_gap_at": "Γ", "band_gap_with_spin_orbit_eV": 3.85, "gap_type_with_spin_orbit": "direct, or nearly so", "least_direct_gap_with_spin_orbit_eV": 3.85}, "ground_state": {"method": "r²SCAN", "program": "dft", "energy_above_hull_meV_per_atom": 0, "band_gap_eV": 2.93, "band_gap_with_spin_orbit_eV": 2.93, "magnetic_order": "none"}, "run_times": {"this_property": ["HSE06 single point with band energies (15 atoms, 4×4×4 k-mesh, bands at 1 k-point): 21 s on 32 vCPUs (Intel Xeon).", "HSE06 single point (15 atoms, 18 k-points): 11 s on 16 vCPUs (Intel Xeon).", "HSE06+SOC single point (15 atoms, 18 k-points): 3.9 min on 32 vCPUs (Intel Xeon).", "Together these used 2.3 vCPU-hours."]}}